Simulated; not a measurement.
{"series": "Local modes of B_Si–Te_Si in silicon, by charge", "what_changes": "the charge", "about": "These values are gathered from the members' own records, and the series may have further members that aren't given here. A pair of members is compared in the methods that have both. The methods disagree on it if two put it in opposite orders, each by more than any stated margin, and it's otherwise too close to tell if one is within that margin. Signs are counted likewise. A percentage is null where the mean size is within the margin. Agreement between methods doesn't show that they're right.", "quantities": [{"quantity": "the harmonic wavenumber of the highest local vibrational mode of the defect's light atoms and their neighbours, in cm⁻¹", "methods_and_checks": ["Plane-wave PAW DFT in VASP, by finite displacements, in cells of 64 to 224 sites. Each method relaxes the defect itself, on one fixed lattice. A mode counts as local only outside the host's phonon bands, so a defect with none may still vibrate faster than one whose mode lies in a gap between them. Another method's value is for the mode that is highest in r²SCAN, though it may not be that method's own highest. It's r²SCAN's value times their ratio, which may be from a smaller cell or fewer k-points. A small v is a vacancy. For modes of heavier atoms, r²SCAN passed a check against 45 measured lines in semiconductors, with none in an oxide. It found no mode for one. Its harmonic values of the rest were 2.0% off on average and 9% at worst, and its changes between defects in one host were 8% off, with the right sign in 269 of the 270 that were over 3%. HSE06 was about 2% off, and PBEsol and RPBE 3 to 4% too low."], "members": [{"member": "0", "note": "In r²SCAN it lies 25% above the host's phonon bands. The light atom with the largest share is B (79%), which is nearest to Si at 2.07 Å and Si at 2.07 Å. A small gap between its levels may soften it.", "r²SCAN": 651.0, "HSE06": 661.0, "PBEsol": 649.0, "RPBE": 654.0}, {"member": "+1", "note": "In r²SCAN it lies 23% above the host's phonon bands. The light atom with the largest share is B (79%), which is nearest to Si at 2.08 Å and Si at 2.08 Å.", "r²SCAN": 639.0, "HSE06": 648.0, "PBEsol": 635.0, "RPBE": 641.0}], "agreement": {"margin": 10.0, "all methods": {"on_each_member's_sign": {"agree": 2, "disagree": 0}, "on_each_pair's_order": {"agree": 1, "disagree": 0}}, "HSE06 against r²SCAN": {"on_each_member's_sign": {"agree": 2, "disagree": 0}, "on_each_pair's_order": {"agree": 1, "disagree": 0}, "mean_difference": 9.5, "mean_absolute_difference_as_percent_of_the_mean_size": 1.5, "mean_absolute_difference_in_changes_between_members_as_percent_of_their_mean_size": 8.3}, "PBEsol against r²SCAN": {"on_each_member's_sign": {"agree": 2, "disagree": 0}, "on_each_pair's_order": {"agree": 1, "disagree": 0}, "mean_difference": -3.0, "mean_absolute_difference_as_percent_of_the_mean_size": 0.5, "mean_absolute_difference_in_changes_between_members_as_percent_of_their_mean_size": 16.7}, "RPBE against r²SCAN": {"on_each_member's_sign": {"agree": 2, "disagree": 0}, "on_each_pair's_order": {"agree": 1, "disagree": 0}, "mean_difference": 2.5, "mean_absolute_difference_as_percent_of_the_mean_size": 0.4, "mean_absolute_difference_in_changes_between_members_as_percent_of_their_mean_size": 8.3}}}]}